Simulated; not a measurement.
{"property": "energy of slip along a plane", "host": "SiC", "host_structure": "4H", "slip": "slip by 1/3[-1 1 0 0] on (0 0 0 1), in the glide set", "condition": "−2% of biaxial strain", "series": ["The slip by 1/3[-1 1 0 0] on (0 0 0 1), in the glide set in 4H-SiC, by biaxial strain"], "definition": "It's the generalised stacking-fault energy: the excess over the perfect crystal, for each unit of area, as the crystal above a plane slips on that below. Its highest value is the unstable fault energy, and isn't a dislocation's Peierls barrier. On the straight path the atoms and the cell relax only along the normal. No atom relaxes along the vector, and the plane keeps its smallest cell, so a lower route may exist. Where the plane has unlike gaps between its layers of atoms, the curve is for one of them, which the structure shows. The strain lies in the fault's plane, and the crystal is free along the normal.", "method": "r²SCAN, with plane waves and PAW, in a leaning periodic cell of 16 atoms with no vacuum, and one slip plane in its 20 Å. The learned potential PET-MAD mapped 77 shifts, up to 0.6 Å to either side of the straight path, in the unstrained neutral crystal. It found no route over 4% lower, and r²SCAN's top fell by under 2% when it was shaken and freed sideways. The plane waves faded out smoothly about a cutoff of 390 eV, with Gaussian smearing of 0.05 eV, and energies are taken to zero width. It was relaxed on 9×9×1 k-points, and its energy is on 15×15×1. The DFT code's search for lower electronic states ran on each final structure, and included magnetic ones. HSE06, PBEsol and LDA repeated the highest points and the end as single points on r²SCAN's structures, at 390, 390 and 390 eV. The structures were scaled by 1.000 for PBEsol and 0.994 for LDA, which brings the pure host to that functional's own volume. HSE06 took the coarser mesh, and its energies add r²SCAN's change from that to the finer one. There is no spin–orbit coupling, and no vibration or temperature. Neighbours are listed out to 2.30 Å, or to 1.22 times the nearest one's distance if that is more.", "known_errors": "The energy of slip hasn't been checked against measurements. Cells half as long again moved six curves' tops by 0.3% on average. A search on a wider grid, with about four times the points, found no lower unbroken path for any of 20 curves drawn at random. The effect of strain or of carriers hasn't been checked against measurements.", "geometry_r2SCAN": {"vector_in_the_printed_cells_ang": [0.0, -1.741, 0.0], "its_length_ang": 1.741, "gap_between_the_atomic_planes_ang": 0.639}, "straight_path": {"highest_energy_mJ_per_m2": {"r2SCAN": 3464, "HSE06": 3536, "PBEsol": 3301, "LDA": 3409}, "agreement": "The methods agree on the sign. They span 235, or 7% of their mean size.", "its_share_of_the_vector": 0.5, "steepest_slope_r2SCAN_GPa": 63.17, "curve_r2SCAN": {"share_of_the_vector": [0.1, 0.2, 0.3, 0.4, 0.5, 0.6, 0.7, 0.8, 0.9, 1.0], "energy_mJ_per_m2": [501, 1537, 2550, 3232, 3464, 3223, 2538, 1534, 511, 17.6], "restoring_stress_GPa": [50.62, 62.94, 50.48, 26.7, -0.31, -27.19, -50.29, -62.23, -49.86, -0.01], "expansion_along_the_normal_ang": [0.02, 0.05, 0.09, 0.12, 0.13, 0.11, 0.09, 0.05, 0.02, 0.0], "gap_on_the_mesh_eV": [2.2, 1.23, 0.44, 0.0, 0.0, 0.02, 0.45, 1.14, 1.95, 2.38], "shortest_distance_across_the_plane_ang": ["C–Si 1.79", "C–Si 1.75", "C–Si 1.73", "C–Si 1.72", "C–Si 1.72", "C–Si 1.72", "C–Si 1.73", "C–Si 1.75", "C–Si 1.79", "C–Si 1.86"]}, "at_the_highest_point_r2SCAN": {"on_the_coarser_mesh_mJ_per_m2": 3464, "nearest_inequivalent_atoms": [{"element": "C", "height_ang": -2.91, "neighbours_ang": "3 Si at 1.857, 1 Si at 1.877", "bader_charge_e": -2.92}, {"element": "Si", "height_ang": -2.27, "neighbours_ang": "1 C at 1.850, 3 C at 1.857", "bader_charge_e": 2.94}, {"element": "C", "height_ang": -0.42, "neighbours_ang": "2 Si at 1.724, 1 Si at 1.850", "bader_charge_e": -2.83}, {"element": "Si", "height_ang": 0.42, "neighbours_ang": "2 C at 1.724, 1 C at 1.859", "bader_charge_e": 2.83}, {"element": "C", "height_ang": 2.28, "neighbours_ang": "4 Si at 1.857", "bader_charge_e": -2.95}, {"element": "Si", "height_ang": 2.92, "neighbours_ang": "3 C at 1.857, 1 C at 1.882", "bader_charge_e": 2.93}], "cell_ang": [[3.016, 0.0, 0.0], [1.508, 2.612, 0.0], [0.0, -0.871, 20.357]], "atoms_ang": ["Si 3.016 0.000 0.340", "C 3.016 0.000 2.216", "Si 1.508 0.871 2.869", "C 1.508 0.871 4.750", "Si 3.016 0.000 5.398", "C 3.016 0.000 7.274", "Si 3.016 1.741 7.920", "C 3.016 1.741 9.770", "Si 1.508 1.741 10.605", "C 1.508 1.741 12.464", "Si 1.508 0.000 13.110", "C 1.508 0.000 14.992", "Si 1.508 1.741 15.640", "C 1.508 1.741 17.515", "Si 3.016 0.871 18.168", "C 3.016 0.871 20.050"]}}, "energy_at_the_straight_path's_end_mJ_per_m2": {"r2SCAN": 17.6, "HSE06": 17.2, "PBEsol": 20.7, "LDA": 21.1}, "perfect_crystal_r2SCAN": {"space_group": "P6_3mc (186)", "unstrained_cell_to_which_the_indices_refer": {"a_ang": 3.078, "b_ang": 3.078, "c_ang": 10.076, "alpha": 90.0, "beta": 90.0, "gamma": 120.0}, "bulk_modulus_at_fixed_shape_and_sites_GPa": 227, "unstrained_gap_eV": 2.61, "stress_xx_yy_zz_GPa_tension_positive": [-13.6, -13.6, 0.0], "atoms": [{"element": "Si", "neighbours_ang": "3 C at 1.855, 1 C at 1.884", "bader_charge_e": 2.93}, {"element": "C", "neighbours_ang": "3 Si at 1.857, 1 Si at 1.884", "bader_charge_e": -2.93}, {"element": "Si", "neighbours_ang": "3 C at 1.857, 1 C at 1.889", "bader_charge_e": 2.92}, {"element": "C", "neighbours_ang": "3 Si at 1.855, 1 Si at 1.889", "bader_charge_e": -2.92}]}, "run_times": ["r²SCAN relaxation of the perfect crystal, in the DFT code (8 atoms): 12 s on 8 vCPUs (AMD EPYC).", "a search of paths of slip on the learned potential PET-MAD (16 atoms): 25 s on 16 vCPUs (Intel Xeon).", "r²SCAN single points of the perfect crystal, in the DFT code (16 atoms): 11 s on 8 vCPUs (AMD EPYC).", "r²SCAN relaxations and single points along a slip, in the DFT code, 2 runs (16 atoms): 25 to 110 s each on 16 vCPUs (AMD EPYC).", "HSE06 single points on r²SCAN's structures, in the DFT code (16 atoms): 13 s on one H200.", "PBEsol search for the perfect crystal's volume, in the DFT code (8 atoms): 4 s on 8 vCPUs (AMD EPYC).", "PBEsol single points on r²SCAN's structures, in the DFT code (16 atoms): 20 s on 16 vCPUs (AMD EPYC).", "LDA search for the perfect crystal's volume, in the DFT code (8 atoms): 5 s on 8 vCPUs (AMD EPYC).", "LDA single points on r²SCAN's structures, in the DFT code (16 atoms): 12 s on 16 vCPUs (AMD EPYC)."]}